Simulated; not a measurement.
{"property": "segregation of a dopant, solute or vacancy to a planar fault", "host": "ZnO", "host_structure": "wurtzite", "fault": "prismatic stacking fault on (1 1 -2 0), with a shift of 1/2[1 -1 0 1]", "guest": "a vacancy of O, neutral", "series": ["Guests on sites of O at the prismatic stacking fault on (1 1 -2 0), with a shift of 1/2[1 -1 0 1] in wurtzite ZnO"], "definition": "A segregation energy is that of the cell with the guest at a site, less that with it at the reference, 12.2 Å from the fault's middle. A negative one means that the fault binds the guest. The record is for this charge alone, which needn't be the stable one.", "method": "r²SCAN, with plane waves and PAW, in a fixed periodic cell of 240 sites, in which the faults lie 24 Å apart and the guest 10.4 Å from its images. The learned potential PET-MAD, which knows no charge, relaxed 18 starts, with the guest or its neighbours pushed off each site. r²SCAN relaxed every atom, from each ideal site, shaken and without symmetry. The plane waves faded out smoothly about a cutoff of 540 eV, with Gaussian smearing of 0.01 eV, and energies are taken to zero width. The k-mesh was 2×2×1, shifted off Γ. The DFT code's search for lower electronic states ran on each final structure, and included magnetic ones. HSE06 and PBEsol repeated the main sites as single points on r²SCAN's structures, at 510 and 510 eV. The structures were scaled by 0.999 for PBEsol, which brings the pure host to that functional's own volume. There is no spin–orbit coupling, and no vibration or temperature. Neighbours are listed out to 2.40 Å, or to 1.22 times the nearest one's distance if that is more.", "known_errors": "No segregation energy has been checked against a measurement. Wider or longer cells moved ten guests' energies by 0.003 eV (3%) on average, and at most by 0.019. A search with about three times the starts, and harder shakes, changed one of 32 cases drawn at random by over 0.01 eV: an interstitial H, by 0.08. None of those guests had a lone pair.", "segregation_energy_on_the_site_nearest_the_fault's_middle_eV": {"r2SCAN": -0.043, "HSE06": -0.067, "PBEsol": -0.034}, "agreement": "The methods agree on the sign. They span 0.033, or 69% of their mean size.", "lowest_site_near_the_fault": {"height_ang": -2.54, "segregation_energy_eV": {"r2SCAN": -0.101, "HSE06": -0.09, "PBEsol": -0.1}}, "sites": [{"height_ang": -0.93, "segregation_energy_eV": {"r2SCAN": -0.043, "HSE06": -0.067, "PBEsol": -0.034}, "r2SCAN": {"without_the_guest": {"neighbours_ang": "1 Zn at 1.936, 1 Zn at 1.970, 1 Zn at 1.975, 1 Zn at 2.062", "bader_charge_e": -1.29}, "neighbours_ang": "1 Zn at 1.574, 1 Zn at 1.699, 1 Zn at 1.710, 1 Zn at 2.221", "gap_on_a_mesh_that_misses_the_band_edges_eV": 1.66}}, {"height_ang": -2.54, "segregation_energy_eV": {"r2SCAN": -0.101, "HSE06": -0.09, "PBEsol": -0.1}, "r2SCAN": {"without_the_guest": {"neighbours_ang": "1 Zn at 1.932, 2 Zn at 1.973, 1 Zn at 1.976", "bader_charge_e": -1.29}, "neighbours_ang": "2 Zn at 1.706, 1 Zn at 1.715, 1 Zn at 1.757", "gap_on_a_mesh_that_misses_the_band_edges_eV": 1.93}}, {"height_ang": 4.15, "segregation_energy_eV": {"r2SCAN": -0.006}, "r2SCAN": {"without_the_guest": {"neighbours_ang": "2 Zn at 1.969, 2 Zn at 1.976", "bader_charge_e": -1.29}, "neighbours_ang": "2 Zn at 1.728, 2 Zn at 1.742", "gap_on_a_mesh_that_misses_the_band_edges_eV": 1.94}}, {"height_ang": -5.77, "segregation_energy_eV": {"r2SCAN": -0.001}, "r2SCAN": {"without_the_guest": {"neighbours_ang": "3 Zn at 1.970, 1 Zn at 1.979", "bader_charge_e": -1.29}, "neighbours_ang": "4 Zn at 1.736", "gap_on_a_mesh_that_misses_the_band_edges_eV": 1.96}}, {"height_ang": 10.62, "segregation_energy_eV": {"r2SCAN": 0.0}, "r2SCAN": {"without_the_guest": {"neighbours_ang": "3 Zn at 1.971, 1 Zn at 1.979", "bader_charge_e": -1.29}, "neighbours_ang": "3 Zn at 1.735, 1 Zn at 1.738", "gap_on_a_mesh_that_misses_the_band_edges_eV": 1.96}}, {"height_ang": 12.24, "role": "the reference", "stands_at_eV": 0.0, "r2SCAN": {"without_the_guest": {"neighbours_ang": "3 Zn at 1.971, 1 Zn at 1.979", "bader_charge_e": -1.29}, "neighbours_ang": "4 Zn at 1.736", "gap_on_a_mesh_that_misses_the_band_edges_eV": 1.96}}], "relaxation_volume_at_the_reference_from_the_cell's_pressure_r2SCAN_ang3": -10.2, "clean_fault_r2SCAN": {"energy_mJ_per_m2": 522, "expansion_along_the_normal_ang": 0.215, "volume_for_each_site_ang3": 11.92}, "perfect_crystal_r2SCAN": {"space_group": "P6_3mc (186)", "unstrained_cell_to_which_the_indices_refer": {"a_ang": 3.236, "b_ang": 3.236, "c_ang": 5.212, "alpha": 90.0, "beta": 90.0, "gamma": 120.0}, "bulk_modulus_at_fixed_shape_and_sites_GPa": 150, "unstrained_gap_eV": 1.26}, "structures_r2SCAN": {"about": "The atoms are those nearest the guest, in Å from it, with z along the fault's normal.", "cell_ang": [[10.423, 0.0, 0.0], [0.0, 11.208, 0.0], [-2.606, 0.0, 24.482]], "at_a_height_of_-0.93_ang": ["Zn -0.528 0.741 -1.284", "Zn 1.699 0.015 0.008", "Zn -0.566 0.063 1.612", "Zn -0.703 -2.107 0.014", "O -0.005 -1.927 1.799", "O -2.522 0.836 -1.562", "O -0.043 -0.055 -3.095", "O -0.030 2.676 -1.558", "O 2.557 0.846 -1.555", "O -2.544 0.004 1.824", "O 2.568 0.047 1.815", "O 2.538 -1.913 -0.033", "Zn -3.255 -0.038 -0.013", "O -0.039 -2.878 -1.596", "O -2.638 -2.025 0.003", "Zn 1.986 -1.925 1.853", "O -0.045 0.848 3.357"], "at_the_reference": ["Zn 1.733 0.003 0.000", "Zn -0.556 0.829 -1.421", "Zn -0.556 0.829 1.421", "Zn -0.557 -1.645 0.000", "O 2.558 -1.810 0.000", "O 2.558 0.911 1.568", "O 2.559 0.911 -1.568", "O -2.544 -1.836 0.000", "O -2.544 0.924 1.591", "O -2.544 0.924 -1.590", "O -0.010 0.012 3.156", "O -0.009 0.012 -3.156", "O -0.010 -2.750 1.568", "O -0.010 -2.750 -1.568", "O -0.010 2.739 -1.587", "O -0.010 2.739 1.587", "Zn -3.257 0.002 0.000"]}, "run_times": ["r²SCAN relaxation of the perfect crystal, in the DFT code (4 atoms): 13 s on 8 vCPUs (AMD EPYC).", "a search of a boundary's structures on the learned potential PET-MAD (60 atoms): 88 s on 16 vCPUs (AMD EPYC).", "r²SCAN relaxation of a fault, with single points of it and of the perfect crystal, in the DFT code (60 atoms): 965 s on 16 vCPUs (Intel Xeon).", "a search of a guest's sites and forms on the learned potential PET-MAD (240 atoms): 100 s on 16 vCPUs (AMD EPYC).", "r²SCAN runs of the wide cell without a guest, in the DFT code, 2 runs (240 atoms): 30 to 194 s each on 16 vCPUs (AMD EPYC, Intel Xeon).", "r²SCAN relaxation and single point of a guest at one site, in the DFT code, 6 runs (239 atoms): 421 to 1,634 s each on 16 vCPUs (AMD EPYC, Intel Xeon).", "HSE06 single points on r²SCAN's structures, in the DFT code (239 atoms): 3,312 s on 32 vCPUs (AMD EPYC 9755).", "PBEsol search for the perfect crystal's volume, in the DFT code (4 atoms): 4 s on 8 vCPUs (AMD EPYC).", "PBEsol single points on r²SCAN's structures, in the DFT code, 3 runs (239 atoms): 202 to 814 s each on 16 vCPUs (AMD EPYC, AMD EPYC 9755, Intel Xeon)."]}